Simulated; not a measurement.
{"series": "Selective deposition: Ru(EtCp)₂ [bis(ethylcyclopentadienyl)ruthenium] on a layer of each inhibitor on bare amorphous HfO₂", "what_changes": "the inhibitor", "about": "These values are gathered from the members' own records, and the series may have further members that aren't given here. A pair of members is compared in the methods that have both. The methods disagree on it if two put it in opposite orders, each by more than any stated margin, and it's otherwise too close to tell if one is within that margin. Signs are counted likewise. A percentage is null where the mean size is within the margin. Agreement between methods doesn't show that they're right.", "quantities": [{"quantity": "the whole precursor's adsorption energy on the full layer, in eV", "methods_and_checks": ["Plane-wave PAW DFT on slabs in the DFT code. Learned potentials proposed the structures, r²SCAN+rVV10 converged them, and any other method is a single point on those. Energies have no zero-point terms. Each member has the fastest of its searched reactions, by transition-state theory at 250 °C and 10 Pa, so the sort can change along the series. A product can fall back until its by-product leaves, or until a further step uses it up, which is assumed to take a second. An H atom that splits off an arriving molecule on a metal is assumed not to return. The layer is one packing in a small periodic cell, on an ideal slab, and a missing molecule repeats in every cell. A real layer has a range of gaps, and boundaries and dirt, and can spread aside to make room. A co-reactant can also change it, as by hydrolysing a silane's remaining ligands. So these numbers don't say whether a real film grows. No barrier in a layer has been checked against a measurement. Forty cases on layers were searched again, from another seed and with twice the effort. In r²SCAN+rVV10, 76 bound states moved by 0.06 eV on average (5% of the binding), and three were lower by 0.2 to 0.9 eV. 126 reactions' tops moved by 0.15 eV (13% of their mean distance from the gas's level): 12 were lower by 0.2 to 1.3 eV, and 14 higher by 0.2 to 1.0. So the fastest rate at 250 °C moved over a hundredfold on 17 of 75 faces. Both searches share their potentials and their rules for sites, and can miss the same path. These are calculated steps on ideal slabs, and no forecast of whether or where a film grows, even where the methods agree. A rule that we built on such steps called 22 of 50 published cases of selective deposition rightly (44%), where always saying “no selectivity” gets 25."], "members": [{"member": "BuSH [butanethiol]", "r²SCAN+rVV10": -1.7, "rev-vdW-DF2": -1.44, "optB88-vdW": -1.84, "HSE06-D3(BJ)": -1.96, "ωB97M-V": -1.89}, {"member": "aniline", "r²SCAN+rVV10": -1.03, "rev-vdW-DF2": -0.83, "optB88-vdW": -1.21, "HSE06-D3(BJ)": -1.19, "ωB97M-V": -1.18}]}, {"quantity": "the energy of the fastest reaction's top on the full layer, from the reactants, in eV", "methods_and_checks": ["Plane-wave PAW DFT on slabs in the DFT code. Learned potentials proposed the structures, r²SCAN+rVV10 converged them, and any other method is a single point on those. Energies have no zero-point terms. Each member has the fastest of its searched reactions, by transition-state theory at 250 °C and 10 Pa, so the sort can change along the series. A product can fall back until its by-product leaves, or until a further step uses it up, which is assumed to take a second. An H atom that splits off an arriving molecule on a metal is assumed not to return. The layer is one packing in a small periodic cell, on an ideal slab, and a missing molecule repeats in every cell. A real layer has a range of gaps, and boundaries and dirt, and can spread aside to make room. A co-reactant can also change it, as by hydrolysing a silane's remaining ligands. So these numbers don't say whether a real film grows. No barrier in a layer has been checked against a measurement. Forty cases on layers were searched again, from another seed and with twice the effort. In r²SCAN+rVV10, 76 bound states moved by 0.06 eV on average (5% of the binding), and three were lower by 0.2 to 0.9 eV. 126 reactions' tops moved by 0.15 eV (13% of their mean distance from the gas's level): 12 were lower by 0.2 to 1.3 eV, and 14 higher by 0.2 to 1.0. So the fastest rate at 250 °C moved over a hundredfold on 17 of 75 faces. Both searches share their potentials and their rules for sites, and can miss the same path. These are calculated steps on ideal slabs, and no forecast of whether or where a film grows, even where the methods agree. A rule that we built on such steps called 22 of 50 published cases of selective deposition rightly (44%), where always saying “no selectivity” gets 25."], "members": [{"member": "aniline", "note": "[C₆H₅N]H* + Ru(EtCp)₂ → [C₆H₅N]Ru(EtCp)* + EtCpH, where the inhibitor's group is in square brackets. Somewhere on its path other bonds changed too, or an inhibitor was pushed up.", "r²SCAN+rVV10": 2.32, "rev-vdW-DF2": 2.44, "optB88-vdW": 2.02, "HSE06-D3(BJ)": 2.38, "ωB97M-V": 2.76}]}]}